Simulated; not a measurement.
{"material": "Pm-3m TaIr₃(100) on P4/nmm TmOI(001)", "family": "metals on semiconductors and insulators", "design": {"substrate": "TmOI", "film": "TaIr3", "fit": 1}, "method": "One abrupt interface between two stoichiometric slabs in vacuum, at 0 K, with the film strained to the substrate. Indices are on the axes of each space group's standard setting. Each crystal was relaxed beforehand in r²SCAN+rVV10 in VASP. The learned potential PET-MAD ranked its faces and endings, and with D3 chose the arrangement, and but for magnetic metals and some other magnets set the film's thinning and inner displacements and each slab's far face, which DFT holds as they are. r²SCAN+rVV10 in our DFT code (PAW, 480 eV, dipole correction) relaxed up to 6 Å on each side of the interface, and the same atoms of each slab alone, for up to three pairs of endings. The values are those of the pair with the highest work of separation less the cost of its two cuts, which is the potential's less what the bare slabs gain in DFT. Band edges are those of the unstrained bulk crystals in HSE06, plus any spin–orbit shift from r²SCAN in VASP, lined up by the atoms' potentials in each slab's middle, and followed to the interface along any field there.", "check_against_measurements": {"summary": "The barriers were compared with published measurements on 249 pairs, whatever face was measured and with a pair's two barriers related by its measured gap, and were 0.45 eV off for electrons and 0.53 for holes (root mean square), with the largest misses on wide gaps. Their differences between two substrates under one metal beat predicting none, though for electrons only narrowly without the gaps of over 5 eV, but those between two metals on one substrate didn't: they were 0.44 eV off against 0.38, though 70% of those measured at 0.2 eV or more had the right sign. The works were compared with those of 62 pairs, mostly from liquid drops on ceramics or glass and then raised by 28% (the median by which the solid metals' calculated surface energies exceed their liquids' measured surface tensions), and were 0.76 J/m² too high on average, most of all on nitrides, SiC and diamond, and their differences were worse than predicting none (1.04 against 0.54 J/m²). The dipole is unchecked. Where two metals' barriers were calculated to differ by 0.65 eV or more, the measured difference was typically a third of that, so a ranking of metals is the calculation's, and may not hold in real contacts. The 25 electron barriers that were calculated at 0.6 eV or less, with 1.5 eV or more for holes, were 0.5 eV too low on average. About a fifth of the library was added after this comparison: most of its magnets, ordered alloys and semimetals, every crystal of over 24 atoms, and those with Pr, Nd or a noble gas. Eleven electron barriers with those metals, seven of them Cr's, were then 0.77 eV off, or 0.43 without Cr on BN, which was 2.2 eV too low. Three more were stopped unfinished.", "properties": {"electron barrier": {"bar": "missed, with an error in a change of substrate of 0.63 eV, against a bar of 0.40 and 1.31 for predicting no change", "least_change_taken_as_resolved": "0.65 eV"}, "hole barrier": {"bar": "missed, with an error in a change of substrate of 0.80 eV, against a bar of 0.40 and 1.71 for predicting no change", "least_change_taken_as_resolved": "0.8 eV"}}, "failed": {"a barrier's change between two metals on one substrate": "an error of 0.44 eV, against a bar of 0.40 and 0.38 for predicting no change", "work of separation": "an error in a change of 1.04 J/m², against a bar of 0.45 and 0.54 for predicting no change"}}, "known_limit": "Against measurements of liquid metals on crystals with a gap, this method's works of separation did worse than predicting no change. They are those of ideal, clean faces, and can be many times the measured ones, above all on diamond, SiC and nitrides. Where our DFT code holds a lanthanide's 4f shell in the core, it uses pslibrary's PAW files with an added f projector. That projector was set by agreement with VASP, so a repeat in VASP isn't wholly independent.", "warnings": ["The 4f electrons of Tm are held in the core, as for a trivalent atom, by pslibrary's PAW files with an added f projector that was set by agreement with VASP.", "Nothing tests how far the two crystals would react in time, or whether this interface could be grown. Other faces, endings or oxygen contents can give very different values."], "substrate": {"formula": "TmOI", "space_group": "P4/nmm", "lattice_lengths_A": [3.853, 3.853, 9.14], "face": "(001)", "cells_in_the_ending": 1, "outer_planes_before_relaxing": "I, Tm at 1.9 Å, O₂ at 3.0 Å", "on_the_relaxed_bare_face": "each element's outermost atom lies at a depth of 0.0 Å for I, 1.9 Å for Tm and 3.0 Å for O", "hse06_gap_eV": 4.01, "r2scan_rvv10_gap_without_spin_orbit_coupling_eV": 3.72, "spin_orbit_coupling_included": true, "bare_ionisation_energy_eV": 6.48, "bare_electron_affinity_eV": 2.47}, "film": {"formula": "TaIr3", "space_group": "Pm-3m", "lattice_lengths_A": [3.886, 3.886, 3.886], "face": "(100)", "cells_in_the_ending": 1, "outer_planes_before_relaxing": "Ir₂, TaIr at 1.9 Å", "on_the_relaxed_bare_face": "each element's outermost atom lies at a depth of 0.0 Å for Ir and 1.8 Å for Ta", "note": "The lattice lengths are the unstrained crystal's, and the bare levels the strained film's.", "bare_work_function_eV": 5.02}, "fit": "1 cell of TaIr₃(100) on 1 of TmOI(001), with [001] along [100], in 14.8 Å² and 24 atoms; the film is strained by −0.9% and −0.9% in the plane and +0.7% along its normal", "values": {"electron_barrier_eV": 1.34, "hole_barrier_eV": 2.68, "work_of_separation_J_per_m2": 0.75, "shortest_distance_across_A": 2.88, "interface_dipole_eV": 1.21}, "standard_errors": {}, "definitions": {"electron_barrier_eV": "The substrate's conduction edge less the Fermi level.", "hole_barrier_eV": "The Fermi level less the substrate's valence edge.", "work_of_separation_J_per_m2": "The energy to part the interface into two relaxed slabs, with the film still strained.", "shortest_distance_across_A": "The shortest distance between an atom of the substrate and one of the film.", "interface_dipole_eV": "How far joining raises the film's levels against the substrate's, from where a common vacuum level puts them."}, "search": ["the learned potential PET-MAD, with D3's dispersion, relaxed 32 placings of 2 pairs of endings, and has a work of separation of 0.82 J/m² for this one", "TmOI ends, before relaxing and in one cell of its face, in I, Tm at 1.9 Å, O₂ at 3.0 Å", "TaIr₃ ends, before relaxing and in one cell of its face, in Ir₂, TaIr at 1.9 Å", "the potential has no spin, and was given Y in place of Tm"], "other_endings": ["in the same DFT with TaIr₃ ending in TaIr, Ir₂ at 1.9 Å, which ranks 0.05 J/m² behind: electron barrier 1.16 eV, hole barrier 2.85 eV, dipole +1.51 eV and work of separation 0.66 J/m², with a bare work function of 5.15 eV for TaIr₃ and Ta–I nearest across (its joined cell's furthest atom, of Ir, moved 0.06 Å)"], "bonding": "shortest distance across 2.88 Å (Ir–I, the film's atom first); contacts within 1.17 times their covalent radii and 0.7 Å of both atoms' shortest: Ir–I 13.5 per nm² at 2.88–3.16 Å", "structure": {"cell_A": [[3.853, 0.0, 0.0], [0.0, 3.853, 0.0], [0.0, 0.0, 40.96]], "symbols": "I Tm O O Tm I I Tm O O Tm I Ta Ir Ir Ir Ta Ir Ir Ir Ta Ir Ir Ir", "substrate_atoms": 12, "positions_from_the_learned_potential_A": [[1.93, 3.85, 6.79], [0.0, 1.92, 8.71], [0.0, 3.85, 9.82], [1.93, 1.92, 9.82], [1.93, 0.0, 10.94], [0.0, 1.93, 12.83], [1.93, 0.0, 16.06], [3.85, 1.93, 17.94], [3.85, 0.0, 19.08], [1.92, 1.93, 19.08], [1.92, 0.0, 20.16], [3.85, 1.93, 22.13], [1.01, 2.95, 34.17], [2.94, 1.02, 34.17], [2.93, 2.95, 32.27], [1.01, 1.02, 32.27], [1.01, 2.95, 30.26], [2.93, 1.02, 30.3], [2.93, 2.95, 28.36], [1.01, 1.02, 28.36], [1.0, 2.94, 26.35], [2.92, 1.01, 26.36], [2.93, 2.96, 24.52], [1.02, 1.02, 24.52]], "relaxed_positions_A": [[1.93, 3.85, 6.79], [0.0, 1.92, 8.71], [0.0, 3.85, 9.82], [1.93, 1.92, 9.82], [1.93, 0.0, 10.94], [0.0, 1.93, 12.83], [1.93, 0.0, 16.06], [3.92, 1.91, 17.94], [3.92, -0.02, 19.0], [2.0, 1.91, 19.0], [2.0, -0.02, 20.06], [3.99, 1.88, 21.92], [0.84, 2.98, 34.26], [2.77, 1.05, 34.25], [2.76, 2.98, 32.35], [0.84, 1.05, 32.35], [0.84, 2.98, 30.34], [2.76, 1.06, 30.39], [2.76, 2.98, 28.44], [0.84, 1.06, 28.44], [0.83, 2.99, 26.38], [2.75, 1.05, 26.49], [2.74, 3.01, 24.6], [0.86, 1.06, 24.58]], "largest_force_eV_per_A": 0.052}, "notes_on_the_results": {"warnings": ["In the slab of TmOI, the elements' potentials have shifted from the bulk's by amounts that differ by 0.31 eV, and their mean places its edges."]}, "run_times": ["structure search with the learned potential PET-MAD and D3 (24 atoms): 103 s on 16 vCPUs (Intel Xeon).", "r²SCAN+rVV10 potentials and edges of a bulk crystal in our DFT code (6 atoms): 6 s on 16 vCPUs (AMD EPYC).", "HSE06 band edges of a bulk crystal in our DFT code (6 atoms): 29 s on 16 vCPUs (AMD EPYC).", "r²SCAN+rVV10 relaxation of a slab in our DFT code, 5 runs (12 to 24 atoms): 25 to 112 s each on 16 vCPUs (AMD EPYC, Intel Xeon).", "r²SCAN+rVV10 single point of a slab in our DFT code, 5 runs (12 to 24 atoms): 13 to 60 s each on 16 vCPUs (Intel Xeon)."]}